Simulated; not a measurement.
{"formula": "La3AuSnSe7", "space_group": "P6_3", "property": "Bader charges", "method": {"name": "r²SCAN+rVV10, with Bader's analysis of the density", "program": "our DFT code", "known_error": "In our tests on over 100 crystals, our DFT code's and VASP's mean charges of an element differed by 0.01 e in the median, and by about 0.3 e at most, in perchlorates, where our DFT code's match a calculation with all the electrons."}, "notes": ["A Bader charge is not an oxidation state: in a salt it's usually smaller, and in an alloy it also counts how the atoms share the space.", "Our own script averages the atoms' charges, and gives any maximum of the density on a bond between two like atoms of a non-metal or metalloid to those atoms.", "The values leave out spin–orbit coupling.", "The remaining notes are on the crystal's structure and ground state.", "The gap in r²SCAN+rVV10 is typically 20 to 30% too narrow, by our tests."], "structure": {"cell": {"a": 10.801, "c": 6.294}, "sites": [["La", "6c", 0.1347, 0.3562, 0], ["Au", "2a", 0, 0, 0.468], ["Sn", "2b", "1/3", "2/3", 0.5823], ["Se", "2b", "1/3", "2/3", 0.1869], ["Se", "6c", 0.0879, 0.5721, 0.7493], ["Se", "6c", 0.1032, 0.2688, 0.4811]], "relaxed_in": "r²SCAN+rVV10", "starting_structure": "a guess, made by putting other elements into another crystal's structure, and relaxing or resizing it with learned potentials"}, "values": {"mean_charges_e": {"La": 1.86, "Au": -0.15, "Sn": 1.27, "Se": -0.96}, "mean_basin_volumes_Å3": {"La": 21.7, "Au": 22.3, "Sn": 18.9, "Se": 30.2}}, "ground_state": {"method": "r²SCAN+rVV10", "program": "our DFT code", "energy_above_hull_meV_per_atom": 0, "magnetic_order": "none"}, "run_times": {"this_property": ["Our DFT code, r²SCAN+rVV10 single point with Bader charges (24 atoms, 96 k-points): 42 s on 16 vCPUs (AMD EPYC)."]}}